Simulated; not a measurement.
{"material": "R-3m Ba₃Nb₂O₈(0001) on R-3m Tl₂O(0001)", "family": "junctions of semiconductors and insulators", "design": {"substrate": "Tl2O", "film": "Ba3Nb2O8", "fit": 1}, "method": "One abrupt interface between two stoichiometric slabs in vacuum, at 0 K, with the film strained to the substrate. Indices are on the axes of each space group's standard setting. Each crystal was relaxed beforehand in r²SCAN+rVV10 in VASP. The learned potential PET-MAD ranked its faces and endings, and with D3 chose the arrangement, and but for magnetic metals and some other magnets set the film's thinning and inner displacements and each slab's far face, which DFT holds as they are. r²SCAN+rVV10 in our DFT code (PAW, 480 eV, dipole correction) relaxed up to 6 Å on each side of the interface, and the same atoms of each slab alone, for up to three pairs of endings. The values are those of the pair with the highest work of separation less the cost of its two cuts, which is the potential's less what the bare slabs gain in DFT. Band edges are those of the unstrained bulk crystals in HSE06, plus any spin–orbit shift from r²SCAN in VASP, lined up by the atoms' potentials in each slab's middle, and followed to the interface along any field there.", "check_against_measurements": {"summary": "The valence offsets were compared with published measurements on 103 pairs, whatever face was measured, and the conduction offsets on 40, many of them derived from measured gaps. They were 0.91 and 0.93 eV off (root mean square). Half of the valence offsets were within 0.38 eV, but 19 missed by over 1 eV, and the worst by 3.9 eV. Sorted afterwards, those with a face that is said to be made neutral by a partly filled plane, or with a warning of a field, did no better than predicting no change, and those with a gap of over 6 eV were about 1.2 eV off. The work and the dipole are unchecked. About a fifth of the library was added after this comparison: most of its magnets, ordered alloys and semimetals, every crystal of over 24 atoms, and those with Pr, Nd or a noble gas.", "properties": {"valence offset": {"bar": "missed, with a mean error in a change of 0.92 eV, against a bar of 0.35 and 1.76 for predicting no change", "least_change_taken_as_resolved": "0.95 eV"}, "conduction offset": {"bar": "missed, with a mean error in a change of 0.70 eV, against a bar of 0.35 and 1.42 for predicting no change", "least_change_taken_as_resolved": "0.95 eV"}}}, "known_limit": "Our DFT code often warns that a k-mesh, which is shifted off Γ, lacks the crystal's symmetry. For 107 bulk crystals with that warning, the HSE06 gaps were within 0.1 eV of VASP's. Its effect on the slabs is untested.", "warnings": ["Nothing tests how far the two crystals would react in time, or whether this interface could be grown. Other faces, endings or oxygen contents can give very different values."], "substrate": {"formula": "Tl2O", "space_group": "R-3m", "lattice_lengths_A": [3.512, 3.512, 38.201], "face": "(0001)", "cells_in_the_ending": 1, "outer_planes_before_relaxing": "Tl, O at 1.5 Å", "on_the_relaxed_bare_face": "each element's outermost atom lies at a depth of 0.0 Å for Tl and 1.5 Å for O", "hse06_gap_eV": 0.96, "r2scan_rvv10_gap_without_spin_orbit_coupling_eV": 0.79, "spin_orbit_coupling_included": true, "bare_ionisation_energy_eV": 5.12, "bare_electron_affinity_eV": 4.15}, "film": {"formula": "Ba3Nb2O8", "space_group": "R-3m", "lattice_lengths_A": [6.006, 6.006, 21.349], "face": "(0001)", "cells_in_the_ending": 1, "outer_planes_before_relaxing": "Ba, O₃ at 0.7 Å, Nb at 1.3 Å, O at 2.6 Å", "on_the_relaxed_bare_face": "each element's outermost atom lies at a depth of 0.0 Å for Ba, 0.4 Å for O and 1.2 Å for Nb", "note": "The lattice lengths are the unstrained crystal's, and the bare levels the strained film's.", "hse06_gap_eV": 6.19, "r2scan_rvv10_gap_without_spin_orbit_coupling_eV": 5.24, "spin_orbit_coupling_included": true, "bare_ionisation_energy_eV": 5.5, "bare_electron_affinity_eV": -0.69}, "fit": "1 cell of Ba₃Nb₂O₈(0001) on 3 of Tl₂O(0001), with [11-20] along [10-10], in 32.1 Å² and 75 atoms; the film is strained by +1.3% and +1.3% in the plane and −0.7% along its normal", "values": {"valence_offset_eV": -1.03, "conduction_offset_eV": 4.19, "work_of_separation_J_per_m2": 0.28, "shortest_distance_across_A": 3.75, "interface_dipole_eV": -0.65, "alignment": "straddling (type I), with the lower conduction edge in Tl₂O and the higher valence edge in Tl₂O"}, "standard_errors": {"interface_dipole_eV": 0.01}, "definitions": {"valence_offset_eV": "The film's valence edge less the substrate's.", "conduction_offset_eV": "The film's conduction edge less the substrate's.", "work_of_separation_J_per_m2": "The energy to part the interface into two relaxed slabs, with the film still strained.", "shortest_distance_across_A": "The shortest distance between an atom of the substrate and one of the film.", "interface_dipole_eV": "How far joining raises the film's levels against the substrate's, from where a common vacuum level puts them.", "standard_errors": "Rough allowances for tied endings, a field in a slab, charge in r²SCAN's bands or a semimetal's gap on the k-mesh. They aren't statistical, and leave out the method's own error."}, "search": ["the learned potential PET-MAD, with D3's dispersion, relaxed 32 placings of 2 pairs of endings, and has a work of separation of 0.34 J/m² for this one", "Tl₂O ends, before relaxing and in one cell of its face, in Tl, O at 1.5 Å", "Ba₃Nb₂O₈ ends, before relaxing and in one cell of its face, in Ba, O₃ at 0.7 Å, Nb at 1.3 Å, O at 2.6 Å"], "other_endings": ["in the same DFT with Tl₂O ending in another arrangement of the same planes, which ranks 0.01 J/m² behind: valence offset −1.04 eV, conduction offset +4.19 eV, dipole −0.62 eV and work of separation 0.28 J/m², with a bare ionisation energy of 5.08 eV for Tl₂O and O–Tl nearest across (its joined cell's furthest atom, of O, moved 0.52 Å)", "another pair of endings ties with the first, in this ranking or in the potential's alone, so its values could have come first"], "bonding": "shortest distance across 3.75 Å (O–Tl, the film's atom first); contacts within 1.17 times their covalent radii and 0.7 Å of both atoms' shortest: Ba–Tl 9.4 per nm² at 3.77–3.80 Å", "structure": {"cell_A": [[0.0, 6.084, 0.0], [-5.269, -3.042, 0.0], [0.0, 0.0, 60.48]], "symbols": "Tl O Tl Tl O Tl Tl O Tl Tl O Tl Tl O Tl Tl O Tl Tl O Tl Tl O Tl Tl O Tl Tl O Tl Tl O Tl Tl O Tl Ba O O O Nb O Ba O Nb O O O Ba Ba O O O Nb O Ba O Nb O O O Ba Ba O O O Nb O Ba O Nb O O O Ba", "substrate_atoms": 36, "positions_from_the_learned_potential_A": [[-1.76, 1.01, 7.8], [-1.76, 3.04, 9.31], [-3.51, 2.03, 10.83], [-1.76, 3.04, 14.17], [-3.51, 2.03, 15.68], [-1.76, 1.01, 17.19], [-3.51, 0.0, 20.54], [-3.51, 2.03, 22.05], [-1.76, 1.01, 23.57], [-3.51, 2.05, 26.92], [-1.73, 1.02, 28.44], [-1.72, 3.09, 29.92], [-3.51, 4.05, 7.8], [-3.52, -0.0, 9.31], [-0.0, 2.03, 10.83], [-3.51, -0.0, 14.17], [-5.27, -1.01, 15.68], [-3.51, -2.03, 17.19], [-5.27, -3.04, 20.54], [-0.0, 2.03, 22.05], [-3.51, -2.03, 23.57], [-5.26, -0.99, 26.89], [-3.52, -1.97, 28.44], [-3.51, -0.0, 29.92], [-0.0, 4.05, 7.8], [-0.01, 6.08, 9.31], [-1.76, 5.07, 10.83], [-0.0, -0.0, 14.17], [-1.76, -1.01, 15.68], [-0.0, 4.06, 17.19], [-1.76, 3.04, 20.54], [-1.76, -1.01, 22.05], [-5.27, 1.01, 23.57], [-1.75, -0.99, 26.89], [-0.02, 4.07, 28.44], [-0.02, 0.04, 29.92], [-0.02, 2.02, 52.68], [-0.08, 4.61, 52.04], [-2.23, 0.67, 52.1], [-3.0, 3.83, 52.11], [-1.78, -1.02, 51.48], [-0.05, 1.99, 50.26], [-3.5, 2.03, 50.05], [-1.86, -1.03, 49.64], [-0.02, 2.01, 48.41], [-1.78, 2.02, 47.82], [-4.42, -2.55, 47.82], [-4.41, 0.49, 47.82], [-1.78, -1.03, 47.12], [-3.54, 2.02, 45.75], [-3.54, -1.04, 45.04], [-0.89, 3.54, 45.05], [-0.91, 0.5, 45.05], [-0.02, 2.02, 44.44], [-3.54, 2.01, 43.2], [-1.78, -1.03, 42.9], [-0.03, 2.02, 42.6], [-3.54, 2.01, 41.36], [-0.02, 5.06, 40.75], [-2.67, 0.49, 40.75], [-2.65, 3.53, 40.75], [-0.02, 2.02, 40.05], [-1.78, -1.03, 38.69], [-1.78, 2.0, 37.98], [-4.41, 3.54, 37.98], [-4.42, 0.5, 37.98], [-3.54, 2.01, 37.38], [-1.69, 4.81, 36.17], [-0.03, 2.19, 35.73], [-3.58, 1.86, 35.56], [-1.76, -1.0, 34.33], [-3.47, -1.41, 33.75], [-0.57, 3.89, 33.58], [-1.31, 0.72, 33.84], [-3.51, 2.07, 33.12]], "relaxed_positions_A": [[-1.76, 1.01, 7.8], [-1.76, 3.04, 9.31], [-3.51, 2.03, 10.83], [-1.76, 3.04, 14.17], [-3.51, 2.03, 15.68], [-1.76, 1.01, 17.19], [-3.51, 0.0, 20.54], [-3.51, 2.03, 22.05], [-1.76, 1.01, 23.57], [-3.5, 2.05, 26.96], [-1.71, 1.01, 28.43], [-1.71, 3.08, 29.96], [-3.51, 4.05, 7.8], [-3.52, -0.0, 9.31], [0.0, 2.03, 10.83], [-3.51, 0.0, 14.17], [-5.27, -1.01, 15.68], [-3.51, -2.03, 17.19], [-5.27, -3.04, 20.54], [0.0, 2.03, 22.05], [-3.51, -2.03, 23.57], [-5.25, -0.99, 26.92], [-3.51, -1.97, 28.45], [-3.5, -0.01, 29.96], [-0.0, 4.05, 7.8], [-0.01, 6.08, 9.31], [-1.76, 5.07, 10.83], [0.0, 0.0, 14.17], [-1.76, -1.01, 15.68], [0.0, 4.06, 17.19], [-1.76, 3.04, 20.54], [-1.76, -1.01, 22.05], [-5.27, 1.01, 23.57], [-1.74, -1.0, 26.92], [-0.01, 4.06, 28.46], [-0.01, 0.04, 29.95], [-0.03, 2.03, 52.64], [-0.09, 4.61, 52.01], [-2.24, 0.67, 52.06], [-3.01, 3.83, 52.08], [-1.79, -1.02, 51.44], [-0.07, 1.99, 50.22], [-3.51, 2.03, 50.02], [-1.87, -1.03, 49.6], [-0.04, 2.02, 48.38], [-1.79, 2.02, 47.78], [-4.43, -2.55, 47.78], [-4.42, 0.49, 47.78], [-1.79, -1.02, 47.08], [-3.55, 2.02, 45.71], [-3.55, -1.04, 45.01], [-0.91, 3.54, 45.01], [-0.92, 0.5, 45.01], [-0.04, 2.02, 44.4], [-3.55, 2.02, 43.16], [-1.79, -1.02, 42.86], [-0.04, 2.02, 42.57], [-3.55, 2.02, 41.33], [-0.03, 5.07, 40.72], [-2.68, 0.5, 40.72], [-2.66, 3.53, 40.72], [-0.04, 2.02, 40.01], [-1.79, -1.02, 38.65], [-1.79, 2.01, 37.94], [-4.42, 3.54, 37.95], [-4.43, 0.5, 37.94], [-3.55, 2.02, 37.36], [-1.69, 4.69, 36.08], [-0.02, 2.22, 35.72], [-3.64, 1.84, 35.53], [-1.75, -1.02, 34.27], [-3.46, -1.38, 33.66], [-0.59, 3.89, 33.45], [-1.3, 0.73, 33.83], [-3.49, 2.07, 33.13]], "largest_force_eV_per_A": 0.057}, "run_times": ["structure search with the learned potential PET-MAD and D3 (75 atoms): 139 s on 16 vCPUs (Intel Xeon).", "r²SCAN+rVV10 potentials and edges of a bulk crystal in our DFT code, 2 runs (6 to 13 atoms): 6 to 14 s each on 16 vCPUs (AMD EPYC, Intel Xeon).", "HSE06 band edges of a bulk crystal in our DFT code, 2 runs (6 to 13 atoms): 8 to 11 s each on 16 vCPUs (AMD EPYC).", "r²SCAN+rVV10 relaxation of a slab in our DFT code, 5 runs (36 to 75 atoms): 21 to 352 s each on 16 vCPUs (AMD EPYC).", "r²SCAN+rVV10 single point of a slab in our DFT code, 5 runs (36 to 75 atoms): 16 to 131 s each on 16 vCPUs (AMD EPYC, Intel Xeon)."]}